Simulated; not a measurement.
{"formula": "FrRhH4", "space_group": "C2/c", "property": "effective masses", "method": {"name": "r²SCAN without spin–orbit coupling or phonons, as the bare bands' conductivity masses, averaged over each edge's carriers at 300 K", "program": "The DFT code and BoltzTraP2 26.3.1", "known_error": "We have no test on the edges of a gap that may lie between d levels, whose masses depend strongly on the functional."}, "notes": ["A carrier's mass is the harmonic mean over directions.", "The distance to the next band is the least at one k-point, among the states within 0.1 eV of the edge.", "Values are capped at 50 mₑ. A heavier mass is only rough, and the interpolation's noise can make it far too light.", "Coordinates of k are in the reciprocal axes of the conventional cell.", "The remaining notes are on the crystal's structure and ground state.", "Nearly all the compounds of Fr from which the hull is built are copies of like elements' compounds, so a missing competing phase is likelier than usual.", "The gap in r²SCAN is typically 20 to 30% too narrow, by our tests."], "caution": "Some of these results are doubtful; see the notes after them.", "values": {"electron_mass_mₑ": 0.57, "electron_masses_by_direction_mₑ": {"at 16° from the normal to the ab plane": 0.31, "along b": 0.79, "at 16° from a": 1.4}, "electron_density_of_states_mass_mₑ": 1.1, "effective_density_of_conduction_states_at_300_K_per_cm3": 2.8e+19, "conduction_bottom_at": "near k = (0.64, 0, −0.37)", "distance_to_the_next_conduction_band_eV": 0.85, "hole_mass_mₑ": 1.7, "hole_masses_by_direction_mₑ": {"along c": 0.57, "normal to the bc plane": 41, "along b": "over 50"}, "hole_density_of_states_mass_mₑ": 12, "effective_density_of_valence_states_at_300_K_per_cm3": 1.1e+21, "valence_top_at": "near k = (0.61, 0.01, −0.4)", "distance_to_the_next_valence_band_eV": 0.0}, "structure": {"cell": {"a": 6.499, "b": 13.127, "c": 4.913, "beta": 94.03}, "sites": [["Fr", "4e", 0, 0.1462, 0.25], ["Rh", "4e", 0, 0.4542, 0.25], ["H", "8f", 0.1102, 0.3658, 0.4144], ["H", "8f", 0.1516, 0.4526, 0.9829]], "relaxed_in": "r²SCAN", "starting_structure": "a guess, made by putting other elements into another crystal's structure, with its cell estimated from like compounds, by learned potentials and a fit to DFT's volumes"}, "ground_state": {"method": "r²SCAN", "program": "dft", "energy_above_hull_meV_per_atom": 47, "magnetic_order": "none"}, "notes_on_the_results": {"notes": ["Holes, whose edge lies at a point near k = (0.61, 0.01, −0.4): 0.57 mₑ along c, 40.7 normal to the bc plane and over 78 along b, with a harmonic mean of 1.68. Their density-of-states mass, with all bands and valleys, is 12.4 mₑ. At the edge's own wavevector, the next band lies 0.34 eV lower. Among the states within 0.1 eV of the edge, that vertical distance falls to zero.", "The gap of these bands, 1.21 eV, is well under HSE06's with spin–orbit coupling, 2.22, but HSE06 can overstate the gaps of such compounds, so either may be the nearer."]}, "run_times": {"this_property": ["r²SCAN single point with band energies, 5 runs (12 atoms, 45 k-points): from 6 s (bands at 262 k-points) to 20 s (bands at 320 k-points) on 16 vCPUs, summing to 68 s.", "r²SCAN single point with band energies (12 atoms, 45 k-points, bands at 2 k-points): 12 s on 4 vCPUs (Intel Xeon).", "BoltzTraP2, band interpolation and Boltzmann transport (12 atoms, 4 bands, 589 irreducible k-points): 8 s on 4 vCPUs (Intel Xeon).", "Together these used 19 vCPU-minutes."]}}